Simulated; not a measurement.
{"property": "binding of a point defect to a dislocation", "host": "Mo", "host_structure": "bcc", "dislocation": "1/2⟨111⟩ screw dislocation", "burgers_vector": "1/2⟨111⟩, 2.71 Å long", "line": "⟨111⟩", "defect": "interstitial S", "series": ["Interstitials at the 1/2⟨111⟩ screw dislocation in Mo, by defect", "Interstitial S at the dislocations of Mo, by dislocation", "Interstitial S at the 1/2⟨111⟩ screw dislocation in bcc elements, by host"], "definition": "The defect's energy in the perfect crystal less that at its best place found at the core, each over the same cell without it, so that a positive value means attraction. The defect is defined by the atoms added and removed, and may take any shape.", "cell": "A periodic cell of 693 atoms, 8.1 Å long along the line, has two straight dislocations of opposite sign. Each lies 24 Å from the nearest other, and the cell was strained to cancel its mean normal stresses across the line, which leaves shear stresses of up to 0.2 GPa. One dislocation takes the defect.", "method": "Plane-wave PAW DFT in our DFT code, at 0 K, with no vibrations or spin–orbit coupling. Every run has a cutoff of 330 eV (the middle of its fade, and below the program's default for many elements) and Gaussian smearing of 0.25 eV. PBEsol relaxed the structures, at its own lattice. The values in r²SCAN and RPBE are single points on those, scaled to each one's own volume. Each supercell's energy follows our DFT code's search for lower electronic states, magnetic ones included. The reference is a perfect supercell of 216 atoms with the same length along the line. Forces are under 0.02 eV/Å, with the atoms over 11 Å across the line from the defect held, on a 1×1×2 k-mesh that is shifted by a quarter step. Half-shifted meshes of 2×2×6 and 3×3×8 in the two cells, run from the same moments with no new search, change PBEsol's binding by -0.02 eV, which is added to each method's value. They also decide between places within 0.08 eV.", "search": "At the core the learned potential PET-MAD made 82 relaxations, from unlike hollows and other places and from random leaps. DFT relaxed 1 structures: the lowest of those. The perfect crystal was searched likewise, with 2 in DFT.", "known_errors": "This kind of calculation narrowly missed its check against measurements. r²SCAN gave 9 of 13 bindings within a factor of 1.5 (median error 18%), while H in Al, N in Fe, O in Ta and Ag in Al were 36 to 70% too weak. Differences between like cases had 13 of 16 signs right, but a median error of 53%, where 50% was allowed. That covers only the hosts Al, Fe, Ni, Cu, Ag, Ta and W. In a test with embedded-atom potentials, this cell bound a vacancy 0% more strongly in W and 6% more strongly in Fe than a cell over twice as wide. In 5 DFT repeats, a line at least half as long again changed the binding by 0.015 eV (3%) on average. In 11 random cases, a search twice as wide and from another seed changed none by over 0.03 eV (3%). On nine bindings in Al, Cu, Mo and W, eight of them in smaller cells, r²SCAN in VASP differed by 0.012 eV (2%) on average, and by at most 0.035 eV (9%). On 27 in Al, Nb and Ta it differed by 0.029 eV (4%) on average, and most for Fe, whose moments differed too: by 0.12 eV (14%) in Ta, and by 0.23 eV in Nb, where our DFT code found no binding. In 58 tests of r²SCAN, PBEsol and RPBE on small cells, these settings gave forces within 0.5% of those at 600 eV with the default cores.", "binding_energy_eV": {"PBEsol": 3.64, "r²SCAN": 3.64, "RPBE": 3.42}, "agreement": "All find attraction. They span 0.22 eV, or 6% of their mean size.", "structures_in_PBEsol": {"about": "Of the main states. Atoms are given in Å from the guest, with z along the line, and at the core y normal to {110}. The crystal's nearest neighbours are 2.71 Å apart. An interstitial's clean site is the six nearest atoms of the clean cell. A Löwdin charge depends on its basis, and suits only a comparison of the two places.", "clean_core": {"atoms_unlike_the_crystal's_by_common_neighbour_analysis_in_2.71_ang_of_line": {"other": 3}}, "at_the_core": {"ang_from_the_core's_middle": 1.4, "clean_site's_Voronoi_volume_percent_over_the_crystal's": 2.8, "nearest_atoms": "6 Mo at 2.26–2.30 Å", "host_atoms_that_moved_over_0.3_bonds": 0, "Lowdin_charge_e": 0.26, "moment_added_to_the_cell_muB": 0.0, "atoms": ["S 0.00 0.00 0.00", "Mo -1.54 0.88 -1.40", "Mo 1.54 0.88 1.40", "Mo 0.05 -1.71 1.50", "Mo -0.05 -1.71 -1.51", "Mo 1.44 0.80 -1.60", "Mo -1.44 0.79 1.60", "Mo 0.00 2.97 0.00", "Mo 2.59 -1.51 -0.04", "Mo -2.60 -1.51 0.04", "Mo 3.91 0.73 -0.63", "Mo -3.91 0.73 0.64", "Mo -1.32 -3.76 -0.57", "Mo 1.31 -3.76 0.57", "Mo 2.62 3.02 0.52", "Mo -2.62 3.02 -0.52", "Mo 2.64 -1.51 2.67", "Mo 0.00 3.02 -2.71", "Mo -2.64 -1.51 -2.67", "Mo 0.00 3.02 2.71"]}, "in_the_perfect_crystal": {"nearest_atoms": "6 Mo at 2.14–2.28 Å", "host_atoms_that_moved_over_0.3_bonds": 0, "Lowdin_charge_e": 0.3, "moment_added_to_the_cell_muB": 0.0, "atoms": ["S 0.00 0.00 0.00", "Mo -0.88 -1.53 -1.21", "Mo 0.88 1.53 1.21", "Mo 0.68 1.17 -1.83", "Mo -0.68 -1.17 1.83", "Mo 1.98 -1.14 0.00", "Mo -1.98 1.14 0.00", "Mo 1.95 -1.09 2.73", "Mo -1.95 1.09 -2.73", "Mo 1.92 -1.14 -2.73", "Mo -1.92 1.14 2.73", "Mo 3.23 1.14 -0.88", "Mo -3.24 -1.14 0.88", "Mo 0.63 -3.38 0.87", "Mo -0.63 3.38 -0.87", "Mo 0.65 1.12 3.69", "Mo -0.65 -1.12 -3.69", "Mo 3.30 1.13 1.86", "Mo -3.30 -1.13 -1.86", "Mo 0.68 -3.42 -1.86", "Mo -0.68 3.42 1.86", "Mo 1.99 3.44 -0.01", "Mo -1.99 -3.44 0.01"]}}, "run_times": ["PBEsol relaxation of the host alone in the dipole's cell, with a search for lower electronic states, in our DFT code (693 atoms): 229 s on one H100.", "a search of a defect's sites and shapes, with the learned potential PET-MAD, 2 runs (216 to 693 atoms): 172 to 329 s each on 16 vCPUs (Intel Xeon).", "PBEsol relaxation of the defect in the dipole's cell, with a search for lower electronic states, in our DFT code (694 atoms): 222 s on one H200.", "PBEsol single point of the host alone in the dipole's cell, on a finer mesh, in our DFT code (693 atoms): 78 s on one H200.", "PBEsol single point of the defect in the dipole's cell, on a finer mesh, in our DFT code (694 atoms): 81 s on one H200.", "r²SCAN single point of the defect in the dipole's cell, with a search for lower electronic states, in our DFT code (694 atoms): 328 s on one H200.", "r²SCAN single point of the host alone in the dipole's cell, with a search for lower electronic states, in our DFT code (693 atoms): 332 s on one H200.", "RPBE single point of the defect in the dipole's cell, with a search for lower electronic states, in our DFT code (694 atoms): 188 s on one H200.", "RPBE single point of the host alone in the dipole's cell, with a search for lower electronic states, in our DFT code (693 atoms): 180 s on one H200.", "PBEsol relaxation of the host alone in the perfect supercell, with a search for lower electronic states, in our DFT code (216 atoms): 694 s on 16 vCPUs (AMD EPYC).", "PBEsol relaxation of the defect in the perfect supercell, with a search for lower electronic states, in our DFT code, 2 runs (217 atoms): 948 to 1,017 s each on 16 vCPUs (Intel Xeon).", "PBEsol single point of the host alone in the perfect supercell, on a finer mesh, in our DFT code (216 atoms): 24 s on one H100.", "PBEsol single point of the defect in the perfect supercell, on a finer mesh, in our DFT code (217 atoms): 24 s on one H200.", "r²SCAN single point of the defect in the perfect supercell, with a search for lower electronic states, in our DFT code (217 atoms): 2,123 s on 16 vCPUs (AMD EPYC).", "r²SCAN single point of the host alone in the perfect supercell, with a search for lower electronic states, in our DFT code (216 atoms): 1,395 s on 16 vCPUs (AMD EPYC).", "RPBE single point of the defect in the perfect supercell, with a search for lower electronic states, in our DFT code (217 atoms): 945 s on 16 vCPUs (Intel Xeon).", "RPBE single point of the host alone in the perfect supercell, with a search for lower electronic states, in our DFT code (216 atoms): 748 s on 16 vCPUs (AMD EPYC)."]}